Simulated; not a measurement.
{"property": "local vibrational modes of a defect", "host": "silicon", "formula": "Si", "defect": "Au on a site of Si paired with an interstitial O", "symbol": "Au_Si–O_i", "charge": "0", "space_group_of_the_host": "Fd-3m", "series": ["Local modes of an interstitial O paired with another defect, in silicon", "Local modes of Au_Si–O_i in silicon, by charge", "Local modes of Au_Si–O_i(0) across hosts"], "method": "Every value is calculated by DFT, and not measured, in the plane-wave PAW program VASP 6.6.1, and is in the meta-GGA r²SCAN unless it's under another method's name. The cell has 216 sites, on the lattice of r²SCAN in our DFT code, with one mean-value k-point, a cutoff of 500 eV and the PAW files Au_sv_GW, O_GW_new and Si. Each run began with a rough one in PBEsol. The form and spin that it starts from were the lowest at this charge in HSE06, in a search of many sites, shapes and spins in our DFT code, on an earlier build, in which this charge is stable for some Fermi levels. That leaves out states whose carrier spreads into the host's bands. Such a search misses a lower form in about 4% of cases. r²SCAN relaxed that start, and moved the light atom (O#1) by ±0.02 Å along three axes. The other force constants began as the perfect supercell's in r²SCAN, with guessed springs for new bonds. Those that a local mode needs were then calculated, by further moves along it, until at least 95% of it lay along calculated moves. That analysis is by our own code. To compare methods, r²SCAN, the screened hybrid HSE06 and the GGAs PBEsol and RPBE were each set to relax the defect in a cell of 64 sites with one k-point, and to move it there along the highest of those modes, up to three (only the highest of a degenerate set), allowing for a small change in their shape. All keep that one lattice. Each method's own would change its values. There is no dispersion term, spin–orbit coupling, temperature or zero-point expansion of the lattice.", "lab_check": "For modes of heavier atoms, r²SCAN passed a check against 45 measured lines in semiconductors, with none in an oxide. It found no mode for one. Its harmonic values of the rest were 2.0% off on average and 9% at worst, and its changes between defects in one host were 8% off, with the right sign in 269 of the 270 that were over 3%. HSE06 was about 2% off, and PBEsol and RPBE 3 to 4% too low. Over both H and heavier atoms, 45 isotope shifts were 4.6% off. Most of the measured lines were read in abstracts, reviews and tables, and no mode in a gap of the host's bands was among them.", "known_error": "In four defects in silicon, a 2×2×2 k-mesh changed the local modes in this cell by at most 1.3%. But it changed the two of H beside Pt by 6% and 25%, and H beside Ag didn't converge on it, so a defect with a deep level and a soft bond can be much further off. Harder PAW files at 950 eV changed 115 defects' modes by 0.5% on average and 7% at most. Moving every atom changed three defects' by at most 0.2%. A mode near a band's edge can count as local in one cell and not in another, and one can be missed if it's weakly localised, above all in a gap, or if it lies mostly on a displaced neighbour. Under 1,000 cm⁻¹ HSE06's values, which come from its forces, are now and then rough. ", "definitions": "A local mode here lies outside the perfect crystal's phonon bands (over 1% above their top, or in a gap and 2.5% clear of them), and has at least 30% of its kinetic energy on the light atoms and their neighbours. The defect's other atoms may have modes of their own, which are given apart, and only where they were calculated and lie over 2% above the bands. The point group is that of the atoms within about 3 Å of the defect, to 0.05 Å. Modes that it makes degenerate are given as one, at their mean, since the cell's shape and its k-points can split them, and can lower the point group too. Wavenumbers are harmonic unless they're called anharmonic, and are for each element's commonest isotope. Whether a mode shows in infrared absorption or Raman scattering isn't calculated. A light atom's force constants and own wavenumbers are with every other atom held, along its three principal axes, and aren't lines of a spectrum. Its quartiles are those of the wavenumbers among which its kinetic energy along that axis is shared once all atoms move. Inside the host's bands these are rough, since they rest mostly on the perfect crystal's force constants, and are no sharp lines. A small v is a vacancy.", "structure_in_r²SCAN": {"shape": "One O lies between the sites, with 2 Si at 1.62 to 1.63 Å. One Au lies on a 4-fold site of Si, with 4 Si at 2.37 to 2.42 Å and 1 O at 2.84 Å. Those two atoms are 2.84 Å apart. Of the host's other atoms, these have drawn apart: Si–Si from 2.36 to 3.21 Å.", "point_group": "Cs", "atoms_Å": {"O#1": "0.000 0.000 0.000", "Si#2": "-1.175 0.801 -0.782", "Si#3": "0.768 -1.009 1.026", "Au#4": "0.563 1.978 -1.954"}, "largest_force_left_eV/Å": 0.006}, "electrons_in_r²SCAN": {"net_spin_μB": 1, "moments_in_the_atoms'_spheres_μB": {"Au#4": 0.09}, "least_gap_within_one_spin_at_the_k_point_eV": 0.59, "energies_of_other_net_spins_above_it_unrelaxed_with_64_sites_and_one_k_point_eV": {"3 μB": 0.84}}, "top_of_the_host's_phonon_bands_in_r²SCAN": "519 cm⁻¹, from the force constants of a perfect cell of 216 sites.", "local_modes": [{"r²SCAN_wavenumber_cm⁻¹": 1082, "degeneracy": 1, "lies": "108% above the host's phonon bands", "motion": "O#1 moves to and fro between Si#2 and Si#3, lengthening one distance as it shortens the other: an asymmetric stretch.", "shares_of_its_kinetic_energy": {"O#1": 0.8, "Si#2": 0.1, "Si#3": 0.09}, "moves_for_a_longest_of_1": {"O#1": "0.61 -0.56 0.56", "Si#2": "-0.21 0.13 -0.12", "Si#3": "-0.12 0.16 -0.16"}, "changes_of_bonds_with_those_moves": {"O#1–Si#2": 1.26, "O#1–Si#3": -1.24}, "direction_of_O#1's_move": "3° from a ⟨111⟩ direction", "isotopes_in_r²SCAN": [{"change": "¹⁸O in place of ¹⁶O at O#1", "wavenumber_cm⁻¹": 1032, "shift_cm⁻¹": -49.4}], "by_method_with_64_sites_and_one_k_point_cm⁻¹": {"r²SCAN": 1079, "HSE06": 1086, "PBEsol": 1044, "RPBE": 1037}, "methods'_range_as_%_of_their_mean": 4.6}, {"r²SCAN_wavenumber_cm⁻¹": 603, "degeneracy": 1, "lies": "16% above the host's phonon bands", "motion": "It's mostly a motion of other atoms, with under a tenth of its kinetic energy on O#1.", "shares_of_its_kinetic_energy": {"Si#3": 0.49, "Si#2": 0.43, "O#1": 0.04}, "moves_for_a_longest_of_1": {"O#1": "0.29 0.15 -0.17", "Si#2": "-0.73 0.42 -0.41", "Si#3": "0.46 -0.62 0.63"}, "changes_of_bonds_with_those_moves": {"O#1–Si#2": 0.99, "O#1–Si#3": 1.06}, "isotopes_in_r²SCAN": [{"change": "¹⁸O in place of ¹⁶O at O#1", "wavenumber_cm⁻¹": 602, "shift_cm⁻¹": -1.3}], "by_method_with_64_sites_and_one_k_point_cm⁻¹": {"r²SCAN": 599, "HSE06": 604, "PBEsol": 573, "RPBE": 571}, "methods'_range_as_%_of_their_mean": 5.5}], "light_atoms_in_r²SCAN": [{"atom": "O#1", "neighbours_Å": {"Si#2": 1.623, "Si#3": 1.631}, "angle_between_them_°": 162, "principal_axes": [{"axis": "-0.61 0.56 -0.56", "force_constant_eV/Å²": 55.7, "own_wavenumber_cm⁻¹": 973, "quartiles_cm⁻¹": [1080, 1080, 1080]}, {"axis": "0.79 0.41 -0.45", "force_constant_eV/Å²": 2.9, "own_wavenumber_cm⁻¹": 222, "quartiles_cm⁻¹": [130, 180, 230]}, {"axis": "0.02 0.72 0.69", "force_constant_eV/Å²": 1.42, "own_wavenumber_cm⁻¹": 155, "quartiles_cm⁻¹": [70, 70, 210]}]}], "bonds_by_method_with_64_sites_and_one_k_point_Å": {"mean from O#1 to Si#2 and Si#3": {"r²SCAN": 1.63, "HSE06": 1.628, "PBEsol": 1.642, "RPBE": 1.646}}, "host_crystal": {"primitive_cell_Å": ["0.0000 2.7221 -2.7221", "-2.7221 -2.7221 0.0000", "0.0000 2.7221 2.7221"], "supercell_matrices": {"216 sites": [[-3, -6, -3], [-3, 0, 3], [-3, 0, -3]], "64 sites": [[-2, -4, -2], [-2, 0, 2], [-2, 0, -2]]}}, "run_times": ["r²SCAN relaxation, force constants and local modes, in VASP, in the main cell (217 atoms): 10,879 s on 32 vCPUs (Intel Xeon).", "r²SCAN relaxation and displacements, in VASP, in the small cell (65 atoms): 587 s on 16 vCPUs (AMD EPYC).", "HSE06 relaxation and displacements, in VASP, in the small cell (65 atoms): 831 s on 32 vCPUs (AMD EPYC).", "PBEsol relaxation and displacements, in VASP, in the small cell (65 atoms): 361 s on 16 vCPUs (Intel Xeon).", "RPBE relaxation and displacements, in VASP, in the small cell (65 atoms): 301 s on 16 vCPUs (AMD EPYC).", "r²SCAN single point at another spin, in VASP, in the small cell (65 atoms): 86 s on 16 vCPUs (AMD EPYC)."]}